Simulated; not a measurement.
{"material": "I-4 Hg₂GeSe₄(001) on R-3m Ba₃As₂O₈(01-15)", "family": "junctions of semiconductors and insulators", "design": {"substrate": "Ba3As2O8", "film": "Hg2GeSe4", "fit": 1}, "method": "One abrupt interface between two stoichiometric slabs in vacuum, at 0 K, with the film strained to the substrate. Indices are on the axes of each space group's standard setting. Each crystal was relaxed beforehand in r²SCAN+rVV10 in VASP. The learned potential PET-MAD ranked its faces and endings, and with D3 chose the arrangement, and but for magnetic metals and some other magnets set the film's thinning and inner displacements and each slab's far face, which DFT holds as they are. r²SCAN+rVV10 in our DFT code (PAW, 480 eV, dipole correction) relaxed up to 6 Å on each side of the interface, and the same atoms of each slab alone, for up to three pairs of endings. The values are those of the pair with the highest work of separation less the cost of its two cuts, which is the potential's less what the bare slabs gain in DFT. Band edges are those of the unstrained bulk crystals in HSE06, plus any spin–orbit shift from r²SCAN in VASP, lined up by the atoms' potentials in each slab's middle, and followed to the interface along any field there.", "check_against_measurements": {"summary": "The valence offsets were compared with published measurements on 103 pairs, whatever face was measured, and the conduction offsets on 40, many of them derived from measured gaps. They were 0.91 and 0.93 eV off (root mean square). Half of the valence offsets were within 0.38 eV, but 19 missed by over 1 eV, and the worst by 3.9 eV. Sorted afterwards, those with a face that is said to be made neutral by a partly filled plane, or with a warning of a field, did no better than predicting no change, and those with a gap of over 6 eV were about 1.2 eV off. The work and the dipole are unchecked. About a fifth of the library was added after this comparison: most of its magnets, ordered alloys and semimetals, every crystal of over 24 atoms, and those with Pr, Nd or a noble gas.", "properties": {"valence offset": {"bar": "missed, with a mean error in a change of 0.92 eV, against a bar of 0.35 and 1.76 for predicting no change", "least_change_taken_as_resolved": "0.95 eV"}, "conduction offset": {"bar": "missed, with a mean error in a change of 0.70 eV, against a bar of 0.35 and 1.42 for predicting no change", "least_change_taken_as_resolved": "0.95 eV"}}}, "known_limit": "Our DFT code often warns that a k-mesh, which is shifted off Γ, lacks the crystal's symmetry. For 107 bulk crystals with that warning, the HSE06 gaps were within 0.1 eV of VASP's. Its effect on the slabs is untested.", "warnings": ["Nothing tests how far the two crystals would react in time, or whether this interface could be grown. Other faces, endings or oxygen contents can give very different values."], "caution": "Some of these results are doubtful; see the notes after them.", "substrate": {"formula": "Ba3As2O8", "space_group": "R-3m", "lattice_lengths_A": [5.752, 5.752, 21.204], "face": "(01-15)", "cells_in_the_ending": 1, "outer_planes_before_relaxing": "O₃, O at 0.7 Å, Ba₃As₂ at 1.2 Å, O at 1.7 Å", "on_the_relaxed_bare_face": "each element's outermost atom lies at a depth of 0.0 Å for O, 1.0 Å for As and 1.0 Å for Ba", "hse06_gap_eV": 6.27, "r2scan_rvv10_gap_without_spin_orbit_coupling_eV": 5.1, "spin_orbit_coupling_included": true, "bare_ionisation_energy_eV": 7.76, "bare_electron_affinity_eV": 1.49}, "film": {"formula": "Hg2GeSe4", "space_group": "I-4", "lattice_lengths_A": [5.728, 5.728, 11.331], "face": "(001)", "cells_in_the_ending": 2, "outer_planes_before_relaxing": "Hg, Se₄ at 1.3 Å, Hg₂Ge₂ at 2.8 Å", "on_the_relaxed_bare_face": "each element's outermost atom lies at a depth of 0.0 Å for Hg, 0.1 Å for Se and 1.6 Å for Ge", "note": "The lattice lengths are the unstrained crystal's, and the bare levels the strained film's.", "hse06_gap_eV": 1.12, "r2scan_rvv10_gap_without_spin_orbit_coupling_eV": 0.77, "spin_orbit_coupling_included": true, "bare_ionisation_energy_eV": 5.71, "bare_electron_affinity_eV": 4.59}, "fit": "4 cells of Hg₂GeSe₄(001) on 2 of Ba₃As₂O₈(01-15), with [100] along [2-1-10], in 125.4 Å² and 268 atoms; the film is strained by +0.4% and −4.8% in the plane and +3.1% along its normal", "values": {"valence_offset_eV": 2.3, "conduction_offset_eV": -2.84, "work_of_separation_J_per_m2": 0.44, "shortest_distance_across_A": 2.38, "interface_dipole_eV": 0.26, "alignment": "straddling (type I), with the lower conduction edge in Hg₂GeSe₄ and the higher valence edge in Hg₂GeSe₄"}, "standard_errors": {}, "definitions": {"valence_offset_eV": "The film's valence edge less the substrate's.", "conduction_offset_eV": "The film's conduction edge less the substrate's.", "work_of_separation_J_per_m2": "The energy to part the interface into two relaxed slabs, with the film still strained.", "shortest_distance_across_A": "The shortest distance between an atom of the substrate and one of the film.", "interface_dipole_eV": "How far joining raises the film's levels against the substrate's, from where a common vacuum level puts them."}, "search": ["the learned potential PET-MAD, with D3's dispersion, relaxed 32 placings, and has a work of separation of 0.44 J/m² for this one", "Ba₃As₂O₈ ends, before relaxing and in one cell of its face, in O₃, O at 0.7 Å, Ba₃As₂ at 1.2 Å, O at 1.7 Å", "Hg₂GeSe₄(001) is made neutral by a partly filled outer plane, and ends, before relaxing and in 2 cells of its face, in Hg, Se₄ at 1.3 Å, Hg₂Ge₂ at 2.8 Å"], "other_endings": [], "bonding": "shortest distance across 2.38 Å (Hg–O, the film's atom first); contacts within 1.17 times their covalent radii and 0.7 Å of both atoms' shortest: Se–Ba 4.0 per nm² at 3.50–3.92 Å, Hg–Ba 0.8 per nm² at 3.53 Å", "structure": {"cell_A": [[5.752, 0.0, 0.0], [0.0, 21.806, 0.0], [0.0, 0.0, 56.0]], "symbols": "O O O O As Ba Ba Ba As O O O O O O O O As Ba Ba Ba As O O O O O O O O As Ba Ba Ba As O O O O O O O O As Ba Ba Ba As O O O O O O O O As Ba Ba Ba As O O O O O O O O As Ba Ba Ba As O O O O O O O O As Ba Ba Ba As O O O O O O O O As Ba Ba Ba As O O O O O O O O As Ba Ba Ba As O O O O O O O O As Ba Ba Ba As O O O O O O O O As Ba Ba Ba As O O O O O O O O As Ba Ba Ba As O O O O Hg Se Se Se Se Hg Ge Hg Ge Se Se Se Se Hg Hg Se Se Se Se Hg Ge Hg Ge Se Se Se Se Hg Hg Se Se Se Se Hg Ge Hg Ge Se Se Se Se Hg Hg Se Se Se Se Hg Ge Hg Ge Se Se Se Se Hg Hg Se Se Se Se Hg Ge Hg Ge Se Se Se Se Hg Hg Se Se Se Se Hg Ge Hg Ge Se Se Se Se Hg Hg Se Se Se Se Hg Ge Hg Ge Se Se Se Se Hg Hg Se Se Se Se Hg Ge Hg Ge Se Se Se Se Hg", "substrate_atoms": 156, "positions_from_the_learned_potential_A": [[0.49, 1.59, 7.23], [1.4, 5.03, 7.37], [4.27, 4.91, 7.51], [2.94, 9.75, 7.87], [5.74, 5.18, 8.27], [0.03, 9.5, 8.51], [2.69, 2.91, 8.26], [2.88, 7.0, 8.42], [0.12, 0.47, 8.41], [5.71, 6.86, 8.72], [4.38, 0.8, 9.19], [1.39, 0.64, 9.56], [0.13, 4.24, 9.68], [2.89, 5.57, 10.51], [4.29, 8.68, 10.58], [1.5, 8.69, 10.54], [2.88, 2.83, 11.04], [2.89, 8.91, 11.51], [5.74, 2.38, 11.44], [0.0, 6.6, 11.57], [2.87, 0.06, 11.76], [2.88, 4.4, 11.72], [2.85, 10.5, 12.1], [1.49, 4.59, 12.68], [4.26, 4.59, 12.68], [2.88, 7.81, 12.79], [0.0, 9.25, 13.66], [4.26, 1.57, 13.76], [1.49, 1.57, 13.76], [0.0, 6.55, 14.35], [2.88, 1.8, 14.72], [2.88, 6.14, 14.75], [2.88, 10.43, 14.84], [0.0, 3.81, 14.93], [0.0, 8.15, 14.95], [2.88, 3.4, 15.32], [4.36, 8.38, 15.91], [1.39, 8.38, 15.91], [2.88, 0.7, 16.01], [0.0, 2.14, 16.89], [1.39, 5.36, 16.99], [4.36, 5.36, 16.99], [2.88, 10.35, 17.58], [0.0, 5.59, 17.95], [0.0, 9.93, 17.98], [2.88, 3.32, 18.07], [2.88, 7.6, 18.16], [0.0, 1.04, 18.18], [0.0, 7.19, 18.55], [4.36, 1.27, 19.14], [1.39, 1.27, 19.14], [5.75, 4.5, 19.24], [2.88, 5.93, 20.12], [4.26, 9.15, 20.22], [1.49, 9.15, 20.22], [2.89, 3.26, 20.82], [2.88, 9.35, 21.18], [0.01, 2.84, 21.15], [0.03, 7.14, 21.33], [2.88, 0.5, 21.4], [2.9, 4.85, 21.42], [0.01, 0.06, 21.77], [1.5, 5.04, 22.37], [4.28, 5.13, 22.37], [2.87, 8.22, 22.43], [0.03, 9.51, 23.14], [4.31, 2.23, 23.28], [1.58, 1.96, 23.79], [0.17, 6.94, 24.21], [3.09, 2.36, 24.48], [2.9, 6.7, 24.53], [5.61, 21.69, 24.41], [0.1, 4.24, 24.54], [0.01, 8.62, 24.58], [2.96, 3.98, 24.97], [4.26, 8.76, 25.31], [1.27, 9.09, 25.58], [3.65, 1.31, 25.66], [3.37, 12.5, 7.23], [4.27, 15.93, 7.37], [1.39, 15.81, 7.51], [0.06, 20.65, 7.87], [2.86, 16.08, 8.27], [2.91, 20.4, 8.51], [5.56, 13.81, 8.26], [0.0, 17.9, 8.42], [2.99, 11.38, 8.41], [2.83, 17.76, 8.72], [1.5, 11.71, 9.19], [4.26, 11.54, 9.56], [3.0, 15.14, 9.68], [0.02, 16.48, 10.51], [1.41, 19.58, 10.58], [4.38, 19.59, 10.54], [0.01, 13.74, 11.04], [0.01, 19.81, 11.51], [2.87, 13.28, 11.44], [2.88, 17.5, 11.57], [5.75, 10.96, 11.76], [0.0, 15.3, 11.72], [5.73, 21.41, 12.1], [4.36, 15.5, 12.68], [1.39, 15.5, 12.68], [5.75, 18.72, 12.79], [2.88, 20.15, 13.66], [1.39, 12.47, 13.76], [4.36, 12.47, 13.76], [2.88, 17.46, 14.35], [0.0, 12.7, 14.72], [0.0, 17.05, 14.75], [0.0, 21.33, 14.84], [2.88, 14.71, 14.93], [2.88, 19.05, 14.95], [0.0, 14.3, 15.32], [1.49, 19.29, 15.91], [4.26, 19.29, 15.91], [5.75, 11.61, 16.01], [2.88, 13.04, 16.89], [4.26, 16.26, 16.99], [1.49, 16.26, 16.99], [-0.0, 21.25, 17.58], [2.88, 16.5, 17.95], [2.88, 20.84, 17.98], [0.0, 14.22, 18.07], [-0.0, 18.51, 18.16], [2.88, 11.94, 18.18], [2.88, 18.09, 18.55], [1.49, 12.18, 19.14], [4.26, 12.18, 19.14], [2.88, 15.4, 19.24], [0.0, 16.83, 20.12], [1.39, 20.06, 20.22], [4.36, 20.06, 20.22], [5.73, 14.16, 20.82], [0.0, 20.27, 21.17], [2.85, 13.73, 21.15], [2.85, 18.04, 21.34], [5.74, 11.39, 21.38], [5.73, 15.75, 21.42], [2.88, 10.94, 21.82], [4.36, 16.02, 22.38], [1.38, 15.94, 22.37], [0.02, 19.17, 22.46], [2.96, 20.48, 23.22], [1.32, 12.92, 23.6], [4.28, 13.15, 23.33], [2.77, 17.84, 24.15], [5.61, 13.26, 24.4], [5.72, 17.63, 24.59], [2.92, 10.87, 24.53], [2.8, 15.18, 24.52], [2.84, 19.5, 24.61], [5.72, 14.83, 25.04], [1.41, 19.82, 25.41], [4.29, 19.62, 25.46], [5.2, 12.06, 25.52], [5.73, 5.66, 48.77], [4.07, 7.46, 48.47], [1.3, 20.43, 48.6], [4.42, 1.79, 48.6], [1.63, 3.85, 48.46], [2.86, 0.21, 47.23], [5.72, 8.57, 47.0], [2.86, 5.66, 46.73], [5.74, 2.75, 46.99], [4.55, 20.8, 45.45], [0.99, 7.01, 45.46], [4.72, 4.3, 45.45], [1.16, 1.41, 45.45], [2.86, 8.37, 44.12], [2.86, 2.92, 44.12], [1.38, 20.97, 42.68], [4.34, 1.23, 42.68], [1.38, 4.62, 42.68], [4.34, 6.68, 42.68], [5.74, 2.92, 41.18], [2.86, 0.2, 41.14], [5.74, 8.37, 41.18], [2.86, 5.65, 41.14], [1.76, 1.66, 39.62], [3.96, 20.55, 39.63], [1.76, 7.11, 39.62], [3.96, 4.19, 39.63], [5.73, 0.2, 38.28], [5.73, 5.65, 38.28], [4.25, 1.89, 36.84], [1.46, 3.96, 36.84], [4.25, 7.35, 36.84], [1.46, 20.31, 36.84], [2.86, 5.65, 35.34], [5.73, 2.93, 35.3], [2.86, 0.2, 35.34], [5.73, 8.38, 35.3], [4.63, 4.38, 33.78], [1.09, 1.47, 33.79], [4.63, 20.74, 33.78], [1.09, 6.92, 33.79], [2.85, 2.92, 32.49], [2.88, 8.36, 32.43], [1.5, 4.72, 31.12], [4.34, 6.68, 30.98], [1.23, 20.93, 31.06], [4.35, 1.22, 31.12], [0.21, 8.13, 29.49], [2.92, 5.59, 29.39], [5.65, 3.22, 29.77], [2.78, 0.22, 29.66], [1.63, 6.74, 27.83], [4.11, 4.17, 27.97], [1.78, 1.84, 28.16], [3.74, 20.5, 28.08], [5.6, 0.3, 27.92], [5.73, 16.56, 48.77], [4.07, 18.37, 48.47], [1.3, 9.53, 48.6], [4.42, 12.69, 48.6], [1.63, 14.75, 48.46], [2.86, 11.11, 47.23], [5.72, 19.47, 47.0], [2.86, 16.56, 46.73], [5.74, 13.65, 46.99], [4.55, 9.9, 45.45], [0.99, 17.91, 45.46], [4.72, 15.21, 45.45], [1.16, 12.31, 45.45], [2.86, 19.28, 44.12], [2.86, 13.83, 44.12], [1.38, 10.07, 42.68], [4.34, 12.13, 42.68], [1.38, 15.52, 42.68], [4.34, 17.59, 42.68], [5.74, 13.83, 41.18], [2.86, 11.1, 41.14], [5.74, 19.28, 41.18], [2.86, 16.55, 41.14], [1.76, 12.56, 39.62], [3.96, 9.64, 39.63], [1.76, 18.01, 39.62], [3.96, 15.1, 39.63], [5.73, 11.1, 38.28], [5.73, 16.55, 38.28], [4.25, 12.8, 36.84], [1.46, 14.86, 36.84], [4.25, 18.25, 36.84], [1.46, 9.41, 36.84], [2.86, 16.55, 35.34], [5.73, 13.83, 35.3], [2.86, 11.1, 35.34], [5.73, 19.28, 35.3], [4.63, 15.29, 33.78], [1.09, 12.37, 33.79], [4.63, 9.83, 33.78], [1.09, 17.82, 33.79], [2.85, 13.83, 32.41], [2.85, 19.29, 32.41], [1.39, 15.47, 30.9], [4.25, 17.53, 31.01], [1.38, 10.06, 30.97], [4.46, 12.23, 30.94], [0.01, 19.01, 29.48], [2.83, 16.56, 29.34], [5.65, 14.0, 29.27], [2.97, 11.07, 29.54], [1.69, 17.96, 27.85], [4.14, 15.44, 27.74], [1.94, 12.54, 27.92], [3.91, 9.48, 28.05], [0.14, 10.87, 27.43]], "relaxed_positions_A": [[0.49, 1.59, 7.23], [1.4, 5.03, 7.37], [4.27, 4.91, 7.51], [2.94, 9.75, 7.87], [5.74, 5.18, 8.27], [0.03, 9.5, 8.51], [2.69, 2.91, 8.26], [2.88, 7.0, 8.42], [0.12, 0.47, 8.41], [5.71, 6.86, 8.72], [4.38, 0.8, 9.19], [1.39, 0.64, 9.56], [0.13, 4.24, 9.68], [2.89, 5.57, 10.51], [4.29, 8.68, 10.58], [1.5, 8.69, 10.54], [2.88, 2.83, 11.04], [2.89, 8.91, 11.51], [5.74, 2.38, 11.44], [0.0, 6.6, 11.57], [2.87, 0.06, 11.76], [2.88, 4.4, 11.72], [2.85, 10.5, 12.1], [1.49, 4.59, 12.68], [4.26, 4.59, 12.68], [2.88, 7.81, 12.79], [0.0, 9.25, 13.66], [4.26, 1.57, 13.76], [1.49, 1.57, 13.76], [0.0, 6.55, 14.35], [2.88, 1.8, 14.72], [2.88, 6.14, 14.75], [2.88, 10.43, 14.84], [0.0, 3.81, 14.93], [0.0, 8.15, 14.95], [2.88, 3.4, 15.32], [4.36, 8.38, 15.91], [1.39, 8.38, 15.91], [2.88, 0.7, 16.01], [0.0, 2.14, 16.89], [1.39, 5.36, 16.99], [4.36, 5.36, 16.99], [2.88, 10.35, 17.58], [0.0, 5.59, 17.95], [0.0, 9.93, 17.98], [2.88, 3.32, 18.07], [2.88, 7.6, 18.16], [0.0, 1.04, 18.18], [0.0, 7.19, 18.55], [4.36, 1.27, 19.14], [1.39, 1.27, 19.14], [5.75, 4.5, 19.24], [2.88, 5.93, 20.12], [4.26, 9.15, 20.22], [1.49, 9.15, 20.22], [2.89, 3.26, 20.81], [2.88, 9.35, 21.18], [0.02, 2.83, 21.15], [0.03, 7.14, 21.33], [2.88, 0.5, 21.41], [2.9, 4.85, 21.42], [0.01, 0.06, 21.76], [1.5, 5.03, 22.37], [4.28, 5.12, 22.37], [2.87, 8.22, 22.42], [0.03, 9.49, 23.13], [4.31, 2.21, 23.26], [1.59, 1.94, 23.8], [0.18, 6.93, 24.21], [3.11, 2.35, 24.48], [2.91, 6.7, 24.53], [5.61, 21.68, 24.39], [0.12, 4.23, 24.54], [0.02, 8.61, 24.58], [2.98, 3.99, 24.95], [4.27, 8.75, 25.31], [1.29, 9.07, 25.57], [3.7, 1.34, 25.67], [3.37, 12.5, 7.23], [4.27, 15.93, 7.37], [1.39, 15.81, 7.51], [0.06, 20.65, 7.87], [2.86, 16.08, 8.27], [2.91, 20.4, 8.51], [5.56, 13.81, 8.26], [0.0, 17.9, 8.42], [2.99, 11.38, 8.41], [2.83, 17.76, 8.72], [1.5, 11.71, 9.19], [4.26, 11.54, 9.56], [3.0, 15.14, 9.68], [0.02, 16.48, 10.51], [1.41, 19.58, 10.58], [4.38, 19.59, 10.54], [0.01, 13.74, 11.04], [0.01, 19.81, 11.51], [2.87, 13.28, 11.44], [2.88, 17.5, 11.57], [5.75, 10.96, 11.76], [0.0, 15.3, 11.72], [5.73, 21.41, 12.1], [4.36, 15.5, 12.68], [1.39, 15.5, 12.68], [5.75, 18.72, 12.79], [2.88, 20.15, 13.66], [1.39, 12.47, 13.76], [4.36, 12.47, 13.76], [2.88, 17.46, 14.35], [0.0, 12.7, 14.72], [0.0, 17.05, 14.75], [0.0, 21.33, 14.84], [2.88, 14.71, 14.93], [2.88, 19.05, 14.95], [0.0, 14.3, 15.32], [1.49, 19.29, 15.91], [4.26, 19.29, 15.91], [5.75, 11.61, 16.01], [2.88, 13.04, 16.89], [4.26, 16.26, 16.99], [1.49, 16.26, 16.99], [0.0, 21.25, 17.58], [2.88, 16.5, 17.95], [2.88, 20.84, 17.98], [0.0, 14.22, 18.07], [0.0, 18.51, 18.16], [2.88, 11.94, 18.18], [2.88, 18.09, 18.55], [1.49, 12.18, 19.14], [4.26, 12.18, 19.14], [2.88, 15.4, 19.24], [0.0, 16.83, 20.12], [1.39, 20.06, 20.22], [4.36, 20.06, 20.22], [5.72, 14.16, 20.82], [0.0, 20.27, 21.17], [2.85, 13.73, 21.16], [2.85, 18.04, 21.34], [5.74, 11.38, 21.39], [5.73, 15.75, 21.42], [2.88, 10.94, 21.82], [4.36, 16.02, 22.38], [1.38, 15.94, 22.36], [0.02, 19.18, 22.45], [2.96, 20.46, 23.21], [1.32, 12.92, 23.59], [4.28, 13.14, 23.33], [2.76, 17.83, 24.15], [5.61, 13.26, 24.4], [5.72, 17.63, 24.58], [2.93, 10.86, 24.52], [2.79, 15.17, 24.53], [2.84, 19.49, 24.61], [5.72, 14.82, 25.03], [1.41, 19.82, 25.41], [4.29, 19.62, 25.45], [5.22, 12.05, 25.51], [5.73, 5.66, 48.76], [4.07, 7.46, 48.46], [1.3, 20.43, 48.6], [4.41, 1.79, 48.6], [1.63, 3.85, 48.46], [2.85, 0.21, 47.22], [5.72, 8.57, 46.99], [2.85, 5.66, 46.72], [5.73, 2.75, 46.98], [4.55, 20.8, 45.45], [0.98, 7.01, 45.45], [4.72, 4.3, 45.44], [1.16, 1.41, 45.44], [2.85, 8.37, 44.11], [2.85, 2.92, 44.11], [1.37, 20.97, 42.67], [4.33, 1.23, 42.67], [1.37, 4.62, 42.67], [4.33, 6.68, 42.67], [5.73, 2.92, 41.17], [2.85, 0.2, 41.14], [5.73, 8.37, 41.17], [2.85, 5.65, 41.14], [1.75, 1.66, 39.62], [3.96, 20.55, 39.62], [1.75, 7.11, 39.62], [3.96, 4.19, 39.62], [5.73, 0.2, 38.27], [5.73, 5.65, 38.27], [4.25, 1.89, 36.83], [1.46, 3.96, 36.83], [4.25, 7.35, 36.83], [1.46, 20.31, 36.83], [2.86, 5.65, 35.33], [5.73, 2.93, 35.3], [2.86, 0.2, 35.33], [5.73, 8.38, 35.3], [4.63, 4.38, 33.78], [1.08, 1.47, 33.78], [4.63, 20.74, 33.78], [1.08, 6.92, 33.78], [2.84, 2.94, 32.49], [2.86, 8.36, 32.42], [1.47, 4.72, 31.11], [4.34, 6.67, 31.0], [1.22, 20.92, 31.06], [4.33, 1.22, 31.11], [0.19, 8.15, 29.51], [2.91, 5.61, 29.39], [5.65, 3.19, 29.75], [2.77, 0.2, 29.67], [1.64, 6.8, 27.84], [4.08, 4.18, 27.96], [1.76, 1.81, 28.14], [3.72, 20.49, 28.09], [5.56, 0.32, 27.89], [5.73, 16.56, 48.76], [4.07, 18.37, 48.46], [1.3, 9.53, 48.6], [4.41, 12.69, 48.6], [1.63, 14.75, 48.46], [2.85, 11.11, 47.22], [5.72, 19.47, 46.99], [2.85, 16.56, 46.72], [5.73, 13.65, 46.98], [4.55, 9.9, 45.45], [0.98, 17.91, 45.45], [4.72, 15.21, 45.44], [1.16, 12.31, 45.44], [2.85, 19.28, 44.11], [2.85, 13.83, 44.11], [1.37, 10.07, 42.67], [4.33, 12.13, 42.67], [1.37, 15.52, 42.67], [4.33, 17.59, 42.67], [5.73, 13.83, 41.17], [2.85, 11.1, 41.14], [5.73, 19.28, 41.17], [2.85, 16.55, 41.14], [1.75, 12.56, 39.62], [3.96, 9.64, 39.62], [1.75, 18.01, 39.62], [3.96, 15.1, 39.62], [5.73, 11.1, 38.27], [5.73, 16.55, 38.27], [4.25, 12.8, 36.83], [1.46, 14.86, 36.83], [4.25, 18.25, 36.83], [1.46, 9.41, 36.83], [2.86, 16.55, 35.33], [5.73, 13.83, 35.3], [2.86, 11.1, 35.33], [5.73, 19.28, 35.3], [4.63, 15.29, 33.78], [1.08, 12.37, 33.78], [4.63, 9.83, 33.78], [1.08, 17.82, 33.78], [2.85, 13.83, 32.41], [2.85, 19.28, 32.41], [1.38, 15.47, 30.91], [4.26, 17.51, 31.0], [1.37, 10.08, 30.98], [4.46, 12.22, 30.95], [-0.01, 19.03, 29.47], [2.82, 16.54, 29.34], [5.66, 13.99, 29.28], [2.97, 11.07, 29.55], [1.67, 17.93, 27.85], [4.13, 15.42, 27.75], [1.94, 12.55, 27.92], [3.89, 9.48, 28.05], [0.13, 10.86, 27.46]], "largest_force_eV_per_A": 0.026}, "notes_on_the_results": {"warnings": ["Hg₂GeSe₄'s bare levels, and so the dipole, are those of its partly filled plane, and may be far from a real surface's. So may the line-up, where the crystals hardly bond.", "The joined cell has rearranged, moving an atom of Hg in Hg₂GeSe₄ by 1.3 Å, and another search could end elsewhere."]}, "run_times": ["structure search with the learned potential PET-MAD and D3 (268 atoms): 1,011 s on 16 vCPUs (AMD EPYC).", "r²SCAN+rVV10 potentials and edges of a bulk crystal in our DFT code, 2 runs (7 to 13 atoms): 8 to 12 s each on 16 vCPUs (AMD EPYC).", "HSE06 band edges of a bulk crystal in our DFT code, 2 runs (7 to 13 atoms): 15 to 19 s each on 16 vCPUs (AMD EPYC).", "r²SCAN+rVV10 relaxation of a slab in our DFT code (268 atoms): 1,599 s on 60 vCPUs (Intel Xeon).", "r²SCAN+rVV10 single point of a slab in our DFT code (268 atoms): 843 s on 60 vCPUs (Intel Xeon).", "r²SCAN+rVV10 relaxation of a slab in our DFT code, 2 runs (112 to 156 atoms): 156 to 326 s each on 16 vCPUs (AMD EPYC).", "r²SCAN+rVV10 single point of a slab in our DFT code, 2 runs (112 to 156 atoms): 154 to 156 s each on 16 vCPUs (AMD EPYC)."]}